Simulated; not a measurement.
{"series": "Clusters of 3 atoms on bare C54-TiSi₂(001)", "what_changes": "the metal", "about": "These values are gathered from the members' own records, and the series may have further members that aren't given here. A pair of members is compared in the methods that have both. The methods disagree on it if two put it in opposite orders, each by more than any stated margin, and it's otherwise too close to tell if one is within that margin. Signs are counted likewise. A percentage is null where the mean size is within the margin. Agreement between methods doesn't show that they're right.", "quantities": [{"quantity": "binding per atom, against lone adatoms, in eV", "methods_and_checks": ["Slab DFT in our DFT code, on the lowest flat and heaped clusters that a search with learned potentials and DFT found. Each semilocal method relaxed those, and any hybrid's or VASP's values are single points. A positive binding is a gain. One that breaks or much stretches a bond of the slab counts as reacted, and is used only where no other was found, or where most clusters react. A cluster is heaped if an atom sits on top of others, or stands over 1.2 Å above one and clearly further from the slab, so an upright one counts. Any other is called flat, and can be tilted, puckered or even three-dimensional. Either may be a saddle. This method missed our own marks against measurements. In r²SCAN+rVV10, dimers' binding on metals had a median error of 47% (0.09 eV; always guessing the measured median gives 34%), too strong in 6 of 14, with the right sign in 10 of 11 changes over 0.1 eV. Lone atoms' binding, nearly all on metals, had a median error of 26% (0.53 eV; always guessing the measured median gives 15%), too strong in 21 of 26, with the right sign in 48 of 62 changes over 0.1 eV. Whether the flat cluster of six is the lower gave the observed wetting in 50 of 59 pairs, and wrongly said 'wets' in 9 and 'does not wet' in 0, while guessing that metals alone are wetted gets 50. No nitride, silica or passivated face was among these. The search can miss a form's lowest cluster, and the slab, its mesh or a sheet's cell can be too small. A search of twice the effort from another seed, on 25 random pairs whose surface mostly stays intact, ended over 0.1 eV lower for 8 of 129 structures and as much higher for 1 (by at most 1.2 eV, or 11% of that one's binding against free atoms). It found 6 forms that the first hadn't, and missed 3. With a denser mesh (and a metal one layer thicker) or a wider sheet, the binding per atom of 12 clusters of four against free atoms moved by at most 0.09 eV (2%). Heaped less flat moved by at most 0.11 eV (10% of its mean size), but for one case whose new search missed the lowest heap, by 2.0 eV."], "members": [{"member": "Ag", "note": "The surface reacts, and a lower structure may well have been missed.", "r²SCAN+rVV10": -0.37, "RPBE": -0.15, "PBEsol": -0.21}, {"member": "Al", "note": "Its own record lists doubts.", "r²SCAN+rVV10": 0.4, "RPBE": 0.38, "PBEsol": 0.42}, {"member": "Bi", "note": "The surface reacts, and a lower structure may well have been missed.", "r²SCAN+rVV10": -0.31, "RPBE": -0.23, "PBEsol": -0.22}, {"member": "Co", "note": "The surface reacts, and a lower structure may well have been missed.", "r²SCAN+rVV10": -0.27, "RPBE": -0.1}, {"member": "Cu", "note": "The surface reacts, and a lower structure may well have been missed.", "r²SCAN+rVV10": -0.37, "RPBE": -0.13, "PBEsol": 0.17}, {"member": "Fe", "note": "The surface reacts, and a lower structure may well have been missed.", "r²SCAN+rVV10": -0.16, "RPBE": -0.17}, {"member": "In", "note": "Its own record lists doubts.", "r²SCAN+rVV10": 0.2, "RPBE": 0.12, "PBEsol": 0.21}, {"member": "Ir", "note": "The surface reacts, and a lower structure may well have been missed.", "r²SCAN+rVV10": -0.53, "RPBE": -0.35, "PBEsol": -0.26}, {"member": "Mg", "note": "A reacted structure lies 0.4 eV lower in r²SCAN+rVV10. Its own record lists doubts.", "r²SCAN+rVV10": 0.4, "RPBE": 0.4, "PBEsol": 0.41}, {"member": "Mn", "note": "A reacted structure lies 1.3 eV lower in r²SCAN+rVV10. Its own record lists doubts.", "r²SCAN+rVV10": 0.5, "RPBE": 0.54, "PBEsol": 0.62}, {"member": "Mo", "note": "A reacted structure lies 2.4 eV lower in r²SCAN+rVV10. Its own record lists doubts.", "r²SCAN+rVV10": 0.55, "RPBE": 0.53, "PBEsol": 0.59}, {"member": "Nb", "note": "The surface reacts, and a lower structure may well have been missed.", "r²SCAN+rVV10": -1.63, "RPBE": -1.32, "PBEsol": -1.03}, {"member": "Ni", "note": "The surface reacts, and a lower structure may well have been missed.", "r²SCAN+rVV10": -0.74, "RPBE": -0.48}, {"member": "Pd", "note": "The surface reacts, and a lower structure may well have been missed.", "r²SCAN+rVV10": -0.79, "RPBE": -0.52, "PBEsol": -0.19}, {"member": "Pt", "note": "The surface reacts, and a lower structure may well have been missed.", "r²SCAN+rVV10": -0.04, "RPBE": 0.1, "PBEsol": -0.08}, {"member": "Re", "note": "A reacted structure lies 3.3 eV lower in r²SCAN+rVV10. Its own record lists doubts.", "r²SCAN+rVV10": 0.48, "RPBE": 0.44}, {"member": "Rh", "note": "The surface reacts, and a lower structure may well have been missed.", "r²SCAN+rVV10": 0.11, "RPBE": 0.3, "PBEsol": 0.45}, {"member": "Ru", "note": "The surface reacts, and a lower structure may well have been missed.", "r²SCAN+rVV10": 0.09, "RPBE": 0.25, "PBEsol": 0.45}, {"member": "Sb", "note": "The surface reacts, and a lower structure may well have been missed.", "r²SCAN+rVV10": -0.41, "RPBE": -0.32, "PBEsol": -0.3}, {"member": "Sn", "note": "Its own record lists doubts.", "r²SCAN+rVV10": -0.15, "RPBE": -0.11, "PBEsol": -0.08}, {"member": "Ta", "note": "The surface reacts, and a lower structure may well have been missed.", "r²SCAN+rVV10": -1.2, "RPBE": -1.08, "PBEsol": -0.7}, {"member": "Ti", "note": "The surface reacts, and a lower structure may well have been missed.", "r²SCAN+rVV10": -2.08, "RPBE": -1.64, "PBEsol": -1.58}, {"member": "W", "note": "A reacted structure lies 3.3 eV lower in r²SCAN+rVV10. Its own record lists doubts.", "r²SCAN+rVV10": 1.06, "RPBE": 1.01, "PBEsol": 1.07}, {"member": "Zn", "note": "In RPBE its lone adatom is another, from a wider search. The surface reacts, and a lower structure may well have been missed.", "r²SCAN+rVV10": -0.16, "RPBE": -0.42, "PBEsol": -0.15}], "agreement": {"margin": 0.04, "RPBE against r²SCAN+rVV10": {"on_each_member's_sign": {"agree": 23, "disagree": 0, "too_close_to_tell": 1}, "on_each_pair's_order": {"agree": 244, "disagree": 11, "too_close_to_tell": 21}, "mean_difference": 0.103, "mean_absolute_difference_as_percent_of_the_mean_size": 26.4, "mean_absolute_difference_in_changes_between_members_as_percent_of_their_mean_size": 22.1}, "PBEsol against r²SCAN+rVV10": {"on_each_member's_sign": {"agree": 18, "disagree": 1, "too_close_to_tell": 1}, "on_each_pair's_order": {"agree": 163, "disagree": 8, "too_close_to_tell": 19}, "mean_difference": 0.216, "mean_absolute_difference_as_percent_of_the_mean_size": 38.8, "mean_absolute_difference_in_changes_between_members_as_percent_of_their_mean_size": 30.2}}}, {"quantity": "energy per atom over the bulk metal, in eV", "methods_and_checks": ["Slab DFT in our DFT code, on the lowest flat and heaped clusters that a search with learned potentials and DFT found. Each semilocal method relaxed those, and any hybrid's or VASP's values are single points. A positive binding is a gain. One that breaks or much stretches a bond of the slab counts as reacted, and is used only where no other was found, or where most clusters react. A cluster is heaped if an atom sits on top of others, or stands over 1.2 Å above one and clearly further from the slab, so an upright one counts. Any other is called flat, and can be tilted, puckered or even three-dimensional. Either may be a saddle. This method missed our own marks against measurements. In r²SCAN+rVV10, dimers' binding on metals had a median error of 47% (0.09 eV; always guessing the measured median gives 34%), too strong in 6 of 14, with the right sign in 10 of 11 changes over 0.1 eV. Lone atoms' binding, nearly all on metals, had a median error of 26% (0.53 eV; always guessing the measured median gives 15%), too strong in 21 of 26, with the right sign in 48 of 62 changes over 0.1 eV. Whether the flat cluster of six is the lower gave the observed wetting in 50 of 59 pairs, and wrongly said 'wets' in 9 and 'does not wet' in 0, while guessing that metals alone are wetted gets 50. No nitride, silica or passivated face was among these. The search can miss a form's lowest cluster, and the slab, its mesh or a sheet's cell can be too small. A search of twice the effort from another seed, on 25 random pairs whose surface mostly stays intact, ended over 0.1 eV lower for 8 of 129 structures and as much higher for 1 (by at most 1.2 eV, or 11% of that one's binding against free atoms). It found 6 forms that the first hadn't, and missed 3. With a denser mesh (and a metal one layer thicker) or a wider sheet, the binding per atom of 12 clusters of four against free atoms moved by at most 0.09 eV (2%). Heaped less flat moved by at most 0.11 eV (10% of its mean size), but for one case whose new search missed the lowest heap, by 2.0 eV."], "members": [{"member": "Ag", "note": "The surface reacts, and a lower structure may well have been missed.", "r²SCAN+rVV10": 0.32, "RPBE": 0.15, "PBEsol": 0.26}, {"member": "Al", "note": "Its own record lists doubts.", "r²SCAN+rVV10": -0.03, "RPBE": 0.03, "PBEsol": 0.0}, {"member": "Co", "note": "The surface reacts, and a lower structure may well have been missed.", "r²SCAN+rVV10": -1.41, "RPBE": -1.38}, {"member": "Cu", "note": "The surface reacts, and a lower structure may well have been missed.", "r²SCAN+rVV10": -0.55, "RPBE": -0.36, "PBEsol": -0.37}, {"member": "Fe", "note": "The surface reacts, and a lower structure may well have been missed.", "r²SCAN+rVV10": -0.95, "RPBE": -1.01}, {"member": "Ir", "note": "The surface reacts, and a lower structure may well have been missed.", "r²SCAN+rVV10": -1.54, "RPBE": -1.22, "PBEsol": -1.25}, {"member": "Mg", "note": "A reacted structure lies 0.4 eV lower in r²SCAN+rVV10. Its own record lists doubts.", "r²SCAN+rVV10": 0.18, "RPBE": 0.23, "PBEsol": 0.13}, {"member": "Mo", "note": "A reacted structure lies 2.4 eV lower in r²SCAN+rVV10. Its own record lists doubts.", "r²SCAN+rVV10": 1.57, "RPBE": 1.31, "PBEsol": 1.5}, {"member": "Nb", "note": "The surface reacts, and a lower structure may well have been missed.", "r²SCAN+rVV10": -0.3, "RPBE": -0.15, "PBEsol": 0.04}, {"member": "Ni", "note": "The surface reacts, and a lower structure may well have been missed.", "r²SCAN+rVV10": -1.64, "RPBE": -1.39}, {"member": "Pd", "note": "The surface reacts, and a lower structure may well have been missed.", "r²SCAN+rVV10": -0.85, "RPBE": -0.83, "PBEsol": -0.79}, {"member": "Pt", "note": "The surface reacts, and a lower structure may well have been missed.", "r²SCAN+rVV10": -1.97, "RPBE": -1.68, "PBEsol": -1.68}, {"member": "Re", "note": "A reacted structure lies 3.3 eV lower in r²SCAN+rVV10. Its own record lists doubts.", "r²SCAN+rVV10": 1.87, "RPBE": 1.61, "PBEsol": 1.85}, {"member": "Rh", "note": "The surface reacts, and a lower structure may well have been missed.", "r²SCAN+rVV10": -2.06, "RPBE": -1.75, "PBEsol": -1.73}, {"member": "Ru", "note": "The surface reacts, and a lower structure may well have been missed.", "r²SCAN+rVV10": -1.46, "RPBE": -1.18, "PBEsol": -1.11}, {"member": "Ta", "note": "The surface reacts, and a lower structure may well have been missed.", "r²SCAN+rVV10": -0.37, "RPBE": -0.07, "PBEsol": 0.02}, {"member": "Ti", "note": "The surface reacts, and a lower structure may well have been missed.", "r²SCAN+rVV10": -0.25, "RPBE": -0.14, "PBEsol": 0.01}, {"member": "W", "note": "A reacted structure lies 3.3 eV lower in r²SCAN+rVV10. Its own record lists doubts.", "r²SCAN+rVV10": 2.2, "RPBE": 1.89, "PBEsol": 2.05}, {"member": "Zn", "note": "In RPBE its lone adatom is another, from a wider search. The surface reacts, and a lower structure may well have been missed.", "r²SCAN+rVV10": 0.01, "RPBE": 0.16, "PBEsol": 0.2}], "agreement": {"margin": 0.04, "RPBE against r²SCAN+rVV10": {"on_each_member's_sign": {"agree": 17, "disagree": 0, "too_close_to_tell": 2}, "on_each_pair's_order": {"agree": 161, "disagree": 5, "too_close_to_tell": 5}, "mean_difference": 0.0763, "mean_absolute_difference_as_percent_of_the_mean_size": 18.3, "mean_absolute_difference_in_changes_between_members_as_percent_of_their_mean_size": 16.8}, "PBEsol against r²SCAN+rVV10": {"on_each_member's_sign": {"agree": 11, "disagree": 0, "too_close_to_tell": 5}, "on_each_pair's_order": {"agree": 112, "disagree": 1, "too_close_to_tell": 7}, "mean_difference": 0.147, "mean_absolute_difference_as_percent_of_the_mean_size": 19.7, "mean_absolute_difference_in_changes_between_members_as_percent_of_their_mean_size": 14.5}}}, {"quantity": "heaped less flat, for the whole cluster (positive if flat is lower), in eV", "methods_and_checks": ["Slab DFT in our DFT code, on the lowest flat and heaped clusters that a search with learned potentials and DFT found. Each semilocal method relaxed those, and any hybrid's or VASP's values are single points. A positive binding is a gain. One that breaks or much stretches a bond of the slab counts as reacted, and is used only where no other was found, or where most clusters react. A cluster is heaped if an atom sits on top of others, or stands over 1.2 Å above one and clearly further from the slab, so an upright one counts. Any other is called flat, and can be tilted, puckered or even three-dimensional. Either may be a saddle. This method missed our own marks against measurements. In r²SCAN+rVV10, dimers' binding on metals had a median error of 47% (0.09 eV; always guessing the measured median gives 34%), too strong in 6 of 14, with the right sign in 10 of 11 changes over 0.1 eV. Lone atoms' binding, nearly all on metals, had a median error of 26% (0.53 eV; always guessing the measured median gives 15%), too strong in 21 of 26, with the right sign in 48 of 62 changes over 0.1 eV. Whether the flat cluster of six is the lower gave the observed wetting in 50 of 59 pairs, and wrongly said 'wets' in 9 and 'does not wet' in 0, while guessing that metals alone are wetted gets 50. No nitride, silica or passivated face was among these. The search can miss a form's lowest cluster, and the slab, its mesh or a sheet's cell can be too small. A search of twice the effort from another seed, on 25 random pairs whose surface mostly stays intact, ended over 0.1 eV lower for 8 of 129 structures and as much higher for 1 (by at most 1.2 eV, or 11% of that one's binding against free atoms). It found 6 forms that the first hadn't, and missed 3. With a denser mesh (and a metal one layer thicker) or a wider sheet, the binding per atom of 12 clusters of four against free atoms moved by at most 0.09 eV (2%). Heaped less flat moved by at most 0.11 eV (10% of its mean size), but for one case whose new search missed the lowest heap, by 2.0 eV."], "members": [{"member": "Mg", "note": "A reacted structure lies 0.4 eV lower in r²SCAN+rVV10. Its own record lists doubts.", "r²SCAN+rVV10": 1.47, "RPBE": 1.15, "PBEsol": 1.47}, {"member": "Sn", "note": "Its own record lists doubts.", "r²SCAN+rVV10": 2.5, "RPBE": 1.88, "PBEsol": 2.33}], "agreement": {"margin": 0.05, "all methods": {"on_each_member's_sign": {"agree": 2, "disagree": 0}, "on_each_pair's_order": {"agree": 1, "disagree": 0}}, "RPBE against r²SCAN+rVV10": {"on_each_member's_sign": {"agree": 2, "disagree": 0}, "on_each_pair's_order": {"agree": 1, "disagree": 0}, "mean_difference": -0.47, "mean_absolute_difference_as_percent_of_the_mean_size": 23.7, "mean_absolute_difference_in_changes_between_members_as_percent_of_their_mean_size": 29.1}, "PBEsol against r²SCAN+rVV10": {"on_each_member's_sign": {"agree": 2, "disagree": 0}, "on_each_pair's_order": {"agree": 1, "disagree": 0}, "mean_difference": -0.085, "mean_absolute_difference_as_percent_of_the_mean_size": 4.3, "mean_absolute_difference_in_changes_between_members_as_percent_of_their_mean_size": 16.5}}}]}